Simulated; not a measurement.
{"formula": "PS", "space_group": "P2_1/c", "property": "orbital make-up of the electronic states", "method": {"name": "r²SCAN+rVV10, with Löwdin's projections of the states", "program": "our DFT code", "known_error": "In our tests on 61 crystals, our DFT code and VASP agreed within 0.05 eV on a centre and 1 point on a share nine times in ten, but another choice of orbitals often changes a share by 10 to 60% of itself, and typically moves a centre by 0.1 eV, or by 0.3 for an early metal's d and 0.7 for a metal's p."}, "notes": ["Our DFT code projects the states on free atoms' orbitals, made orthogonal by Löwdin's method, and our own script averages over energy, so counts and shares are approximate.", "A shell's centre is the mean energy of the middle 80% of its filled states, over all its element's atoms, and its marks are the means around their 10% and 90% points. Its count includes its share of the bonds, so a formally empty shell has one too.", "Energies are from the valence-band top, and states are counted down to −17 eV. A shell may have gaps between its marks, so its centre is a mean and needn't be a level. Weight in a distant band can pull a mark far out, and the centre too.", "The shares of the highest filled and the lowest empty state are means over any states that are degenerate with them. Those within 0.3 eV can differ, since a flatter band nearby can outweigh that state.", "The rest of the states lies in shells that aren't named, such as most elements' outer s, or in no orbital, as between the atoms.", "The remaining notes are on the crystal's structure and ground state.", "The gap in r²SCAN+rVV10 is typically 20 to 30% too narrow, by our tests."], "structure": {"cell": {"a": 10.85, "b": 7.05, "c": 11.09, "beta": 115.17}, "sites": [["P", "4e", 0.1695, 0.1983, 0.2424], ["P", "4e", 0.1734, 0.6307, 0.2985], ["P", "4e", 0.2672, 0.0014, 0.154], ["P", "4e", 0.3303, 0.6817, 0.9428], ["S", "4e", 0.1158, 0.714, 0.6176], ["S", "4e", 0.2032, 0.056, 0.4238], ["S", "4e", 0.3165, 0.0785, 0.7997], ["S", "4e", 0.432, 0.6038, 0.8246]], "relaxed_in": "r²SCAN+rVV10", "starting_structure": "a guess, made by putting other elements into another crystal's structure, and relaxing or resizing it with learned potentials"}, "values": {"filled_shells": {"P 3p": {"electrons_per_atom": 3.1, "centre_eV": null, "lower_mark_eV": null, "upper_mark_eV": -0.7}, "S 3p": {"electrons_per_atom": 4.4, "centre_eV": -3.16, "lower_mark_eV": -7.9, "upper_mark_eV": -0.8}}, "shares_within_0.3_eV_of_the_valence_band_top_percent": {"P 3p": 57, "S 3p": 35, "the rest": 8}, "shares_within_0.3_eV_of_the_conduction_band_bottom_percent": {"P 3p": 48, "S 3p": 26, "the rest": 26}, "shares_of_the_highest_filled_state_percent": {"P 3p": 67, "S 3p": 23, "the rest": 10}, "shares_of_the_lowest_empty_state_percent": {"P 3p": 56, "S 3p": 19, "the rest": 25}}, "ground_state": {"method": "r²SCAN+rVV10", "program": "our DFT code", "energy_above_hull_meV_per_atom": 0, "magnetic_order": "none"}, "notes_on_the_results": {"notes": ["Part of P 3p lies far down, among the s bands, which pull its lower mark down to −11.9 eV, and can pull its centre too, which comes out at −4.22 eV, so neither is given as a value."]}, "run_times": {"this_property": ["Our DFT code, r²SCAN+rVV10 single point with density of states (32 atoms, 36 k-points, 288-point k-mesh for the density of states): 91 s on 16 vCPUs (AMD EPYC)."]}}